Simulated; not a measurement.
{"material": "Fm-3m Pt(100) on R-3m Ba₂NF(10-14)", "family": "metals on semiconductors and insulators", "design": {"substrate": "Ba2NF", "film": "Pt", "fit": 1}, "method": "One abrupt interface between two stoichiometric slabs in vacuum, at 0 K, with the film strained to the substrate. Indices are on the axes of each space group's standard setting. Each crystal was relaxed beforehand in r²SCAN+rVV10 in VASP. The learned potential PET-MAD ranked its faces and endings, and with D3 chose the arrangement, and but for magnetic metals and some other magnets set the film's thinning and inner displacements and each slab's far face, which DFT holds as they are. r²SCAN+rVV10 in our DFT code (PAW, 480 eV, dipole correction) relaxed up to 6 Å on each side of the interface, and the same atoms of each slab alone, for up to three pairs of endings. The values are those of the pair with the highest work of separation less the cost of its two cuts, which is the potential's less what the bare slabs gain in DFT. Band edges are those of the unstrained bulk crystals in HSE06, plus any spin–orbit shift from r²SCAN in VASP, lined up by the atoms' potentials in each slab's middle, and followed to the interface along any field there.", "check_against_measurements": {"summary": "The barriers were compared with published measurements on 249 pairs, whatever face was measured and with a pair's two barriers related by its measured gap, and were 0.45 eV off for electrons and 0.53 for holes (root mean square), with the largest misses on wide gaps. Their differences between two substrates under one metal beat predicting none, though for electrons only narrowly without the gaps of over 5 eV, but those between two metals on one substrate didn't: they were 0.44 eV off against 0.38, though 70% of those measured at 0.2 eV or more had the right sign. The works were compared with those of 62 pairs, mostly from liquid drops on ceramics or glass and then raised by 28% (the median by which the solid metals' calculated surface energies exceed their liquids' measured surface tensions), and were 0.76 J/m² too high on average, most of all on nitrides, SiC and diamond, and their differences were worse than predicting none (1.04 against 0.54 J/m²). The dipole is unchecked. Where two metals' barriers were calculated to differ by 0.65 eV or more, the measured difference was typically a third of that, so a ranking of metals is the calculation's, and may not hold in real contacts. The 25 electron barriers that were calculated at 0.6 eV or less, with 1.5 eV or more for holes, were 0.5 eV too low on average. About a fifth of the library was added after this comparison: most of its magnets, ordered alloys and semimetals, every crystal of over 24 atoms, and those with Pr, Nd or a noble gas. Eleven electron barriers with those metals, seven of them Cr's, were then 0.77 eV off, or 0.43 without Cr on BN, which was 2.2 eV too low. Three more were stopped unfinished.", "properties": {"electron barrier": {"bar": "missed, with an error in a change of substrate of 0.63 eV, against a bar of 0.40 and 1.31 for predicting no change", "least_change_taken_as_resolved": "0.65 eV"}, "hole barrier": {"bar": "missed, with an error in a change of substrate of 0.80 eV, against a bar of 0.40 and 1.71 for predicting no change", "least_change_taken_as_resolved": "0.8 eV"}}, "failed": {"a barrier's change between two metals on one substrate": "an error of 0.44 eV, against a bar of 0.40 and 0.38 for predicting no change", "work of separation": "an error in a change of 1.04 J/m², against a bar of 0.45 and 0.54 for predicting no change"}}, "known_limit": "Against measurements of liquid metals on crystals with a gap, this method's works of separation did worse than predicting no change. They are those of ideal, clean faces, and can be many times the measured ones, above all on diamond, SiC and nitrides. Our DFT code often warns that a k-mesh, which is shifted off Γ, lacks the crystal's symmetry. For 107 bulk crystals with that warning, the HSE06 gaps were within 0.1 eV of VASP's. Its effect on the slabs is untested.", "warnings": ["Nothing tests how far the two crystals would react in time, or whether this interface could be grown. Other faces, endings or oxygen contents can give very different values."], "caution": "Some of these results are doubtful; see the notes after them.", "substrate": {"formula": "Ba2NF", "space_group": "R-3m", "lattice_lengths_A": [3.977, 3.977, 19.709], "face": "(10-14)", "cells_in_the_ending": 1, "outer_planes_before_relaxing": "Ba₂NF, Ba₂NF at 2.9 Å", "on_the_relaxed_bare_face": "each element's outermost atom lies at a depth of 0.0 Å for Ba, 0.2 Å for F and 0.4 Å for N", "hse06_gap_eV": 1.84, "r2scan_rvv10_gap_without_spin_orbit_coupling_eV": 1.1, "spin_orbit_coupling_included": true, "bare_ionisation_energy_eV": 2.84, "bare_electron_affinity_eV": 1.0}, "film": {"formula": "Pt", "space_group": "Fm-3m", "lattice_lengths_A": [3.935, 3.935, 3.935], "face": "(100)", "cells_in_the_ending": 1, "outer_planes_before_relaxing": "Pt, Pt at 2.0 Å", "note": "The lattice lengths are the unstrained crystal's, and the bare levels the strained film's.", "bare_work_function_eV": 5.78}, "fit": "4 cells of Pt(100) on 1 of Ba₂NF(10-14), with [001] along [1-210], in 31.9 Å² and 56 atoms; the film is strained by +1.8% and +1.1% in the plane and −2.4% along its normal", "values": {"electron_barrier_eV": 1.24, "hole_barrier_eV": 0.59, "work_of_separation_J_per_m2": 2.45, "shortest_distance_across_A": 1.88, "interface_dipole_eV": 3.54}, "standard_errors": {}, "definitions": {"electron_barrier_eV": "The substrate's conduction edge less the Fermi level.", "hole_barrier_eV": "The Fermi level less the substrate's valence edge.", "work_of_separation_J_per_m2": "The energy to part the interface into two relaxed slabs, with the film still strained.", "shortest_distance_across_A": "The shortest distance between an atom of the substrate and one of the film.", "interface_dipole_eV": "How far joining raises the film's levels against the substrate's, from where a common vacuum level puts them."}, "search": ["the learned potential PET-MAD, with D3's dispersion, relaxed 32 placings, and has a work of separation of 2.47 J/m² for this one", "Ba₂NF ends, before relaxing and in one cell of its face, in Ba₂NF, Ba₂NF at 2.9 Å"], "other_endings": [], "bonding": "shortest distance across 1.88 Å (Pt–N, the film's atom first); contacts within 1.17 times their covalent radii and 0.7 Å of both atoms' shortest: Pt–N 3.1 per nm² at 1.88 Å, Pt–Ba 18.8 per nm² at 3.34–3.50 Å", "structure": {"cell_A": [[3.977, 0.0, 0.0], [0.0, 8.015, 0.0], [0.0, 0.0, 46.08]], "symbols": "Ba N F Ba Ba N F Ba Ba N F Ba Ba N F Ba Ba N F Ba Ba N F Ba Ba N F Ba Ba N F Ba Pt Pt Pt Pt Pt Pt Pt Pt Pt Pt Pt Pt Pt Pt Pt Pt Pt Pt Pt Pt Pt Pt Pt Pt", "substrate_atoms": 32, "positions_from_the_learned_potential_A": [[0.0, 0.51, 6.82], [1.99, 2.2, 7.17], [2.0, 6.34, 7.01], [3.97, 4.15, 7.05], [1.98, 2.36, 9.71], [3.98, 4.27, 9.73], [0.01, 0.23, 9.62], [1.99, 6.12, 9.84], [0.0, 4.28, 12.54], [1.99, 6.17, 12.62], [1.99, 2.16, 12.62], [3.98, 0.04, 12.7], [1.99, 6.25, 15.36], [3.98, 0.12, 15.44], [3.98, 4.13, 15.44], [1.99, 2.01, 15.52], [0.0, 0.21, 18.18], [1.99, 2.1, 18.26], [1.99, 6.1, 18.26], [3.98, 3.98, 18.34], [1.99, 2.18, 21.0], [3.98, 4.07, 21.08], [3.98, 0.06, 21.08], [1.99, 5.96, 21.16], [3.97, 4.14, 23.8], [2.0, 6.02, 23.86], [2.01, 1.98, 24.02], [0.0, 7.83, 24.12], [2.0, 5.82, 26.97], [0.02, 7.9, 26.75], [0.03, 3.79, 26.42], [2.01, 1.97, 27.06], [2.01, 1.87, 39.26], [0.02, 1.87, 37.39], [2.01, 1.87, 35.48], [0.02, 1.82, 33.54], [2.01, 1.74, 31.61], [0.02, 2.09, 29.82], [2.01, 5.88, 39.26], [0.02, 5.88, 37.39], [2.01, 5.88, 35.48], [0.02, 5.93, 33.54], [2.01, 6.01, 31.6], [0.02, 5.65, 29.8], [0.02, 3.88, 39.26], [2.01, 3.88, 37.39], [0.02, 3.88, 35.48], [2.01, 3.88, 33.6], [0.02, 3.88, 31.76], [2.01, 3.87, 29.81], [0.02, 7.88, 39.26], [2.01, 7.88, 37.39], [0.02, 7.88, 35.48], [2.01, 7.88, 33.55], [0.02, 7.88, 31.44], [0.02, 7.88, 28.62]], "relaxed_positions_A": [[0.0, 0.51, 6.82], [1.99, 2.2, 7.17], [2.0, 6.34, 7.01], [3.97, 4.15, 7.05], [1.98, 2.36, 9.71], [3.98, 4.27, 9.73], [0.01, 0.23, 9.62], [1.99, 6.12, 9.84], [0.0, 4.28, 12.54], [1.99, 6.17, 12.62], [1.99, 2.16, 12.62], [3.98, 0.04, 12.7], [1.99, 6.25, 15.36], [3.98, 0.12, 15.44], [3.98, 4.13, 15.44], [1.99, 2.01, 15.52], [0.0, 0.21, 18.18], [1.99, 2.1, 18.26], [1.99, 6.1, 18.26], [3.98, 3.98, 18.34], [1.99, 2.18, 21.0], [3.98, 4.07, 21.08], [3.98, 0.06, 21.08], [1.99, 5.96, 21.16], [3.98, 4.13, 23.8], [2.0, 6.03, 23.89], [2.0, 2.0, 24.08], [0.01, 7.87, 24.08], [2.0, 5.85, 26.91], [0.01, 7.95, 26.73], [0.02, 3.83, 26.41], [2.0, 2.0, 27.04], [2.01, 1.89, 39.22], [0.02, 1.89, 37.35], [2.01, 1.89, 35.43], [0.02, 1.84, 33.52], [2.01, 1.78, 31.61], [0.02, 2.11, 29.81], [2.01, 5.9, 39.22], [0.02, 5.9, 37.35], [2.01, 5.9, 35.43], [0.02, 5.95, 33.52], [2.01, 6.01, 31.6], [0.02, 5.67, 29.79], [0.02, 3.89, 39.22], [2.01, 3.89, 37.35], [0.02, 3.89, 35.43], [2.01, 3.89, 33.56], [0.02, 3.9, 31.73], [2.01, 3.89, 29.78], [0.02, 7.9, 39.22], [2.01, 7.9, 37.35], [0.02, 7.9, 35.43], [2.01, 7.9, 33.53], [0.02, 7.9, 31.42], [0.02, 7.9, 28.62]], "largest_force_eV_per_A": 0.024}, "notes_on_the_results": {"warnings": ["The joined cell has rearranged, moving an atom of Pt in Pt by 2.3 Å, and another search could end elsewhere.", "The crystals have begun to react or mix, and the values include that. These atoms have lost at least half of their shortest bonds to their own crystal, and are bonded to the other: 1 Pt of Pt (from Pt to N)."]}, "run_times": ["structure search with the learned potential PET-MAD and D3 (56 atoms): 136 s on 16 vCPUs (AMD EPYC).", "r²SCAN+rVV10 potentials and edges of a bulk crystal in our DFT code (4 atoms): 5 s on 16 vCPUs (AMD EPYC).", "HSE06 band edges of a bulk crystal in our DFT code (4 atoms): 5 s on 16 vCPUs (AMD EPYC).", "r²SCAN+rVV10 relaxation of a slab in our DFT code, 3 runs (24 to 56 atoms): 34 to 149 s each on 16 vCPUs (AMD EPYC, Intel Xeon).", "r²SCAN+rVV10 single point of a slab in our DFT code, 3 runs (24 to 56 atoms): 13 to 215 s each on 16 vCPUs (AMD EPYC, Intel Xeon)."]}